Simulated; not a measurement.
{"subject": "Diffusion of S along the Σ5 (210)[001] symmetric tilt boundary of Ir (fcc)", "series": ["Solutes and the host's own atoms diffusing along the Σ5 (210)[001] symmetric tilt boundary of Ir (fcc), in which the moving element changes", "Diffusion of S along grain boundaries of Ir (fcc), in which the boundary changes", "Diffusion of S along the Σ5 (210)[001] symmetric tilt boundary of metals, in which the host changes"], "method": "Plane-wave PAW r²SCAN, at a cutoff of 570 eV, with no spin–orbit coupling, zero-point energy, tunnelling or entropy. The periodic cell has 150 sites and one defect, 8.6 Å from its images. Its size is fixed, as are the atoms at its second boundary, 13.3 Å away. The perfect crystal's cell has 108 sites, and meshes that are about as dense. A learned potential proposed the defect's forms and the hops between them, some of several atoms at once, within about 4.5 Å of the boundary. An optimiser of ours then relaxed on r²SCAN's forces the forms that might be lowest, and the forms and saddles of the lowest routes, aiming at 0.03 eV/Å, on 5 k-points and with a Gaussian smearing of 0.25 eV. Those runs had no spin. It passed by those of the host's hops that the potential, corrected by the case's DFT results, put about 0.3 eV or more under their route's top. For some lesser hop it found only a path that stays under the route's top, and no saddle. Hops in which atoms pass from site to site in a ring round the cell were left out. Each relaxed hop was traced from end to end, in steps that move no atom by more than about 1 Å, so a short one may have no points but its ends and its top. No frequencies were calculated. Each energy is a single point on 25 k-points, with a search for lower electronic states, extrapolated from a smearing of 0.15 eV. There the program solves a few k-points and interpolates to the rest, and the search's trials take a coarser mesh. The other methods are such single points on r²SCAN's deciding structures, on 25 k-points, scaled to their own volume of Ir: PBEsol (330 eV, lengths × 0.9959) and RPBE (330 eV, lengths × 1.011). Lengths, charges and moments are r²SCAN's. A route is a chain of hops that carries S on without end, at least partly along the named direction, and its migration barrier is its highest point over that defect's lowest form. A guest and its vacancy or extra atom travel together, within about half the cell's width, so routes on which they part are left out. Each activation energy counts from the lowest state in its own cell, so where the boundary binds the mover it can have a higher one than the crystal and still carry more. An activation energy adds the cost of forming that defect from the lowest state of S in the same cell, with the host's atoms taken from or given to the perfect crystal.", "known_errors": "In random cases without a gap, a second search, twice as hard and on another potential, changed the easiest direction's value by 0.03 eV on average (2% of the mean value), and by over 0.1 eV in 4 of 32, and the other direction's by 0.02 eV on average (1% of the mean value), and by over 0.1 eV in 3 of 32. In tests, mostly of metals' grain boundaries, a new search in a cell of about twice the area changed the easiest direction's value by 0.15 eV on average (8% of the mean value), and by over 0.1 eV in 7 of 12, and the other direction's by 0.13 eV on average (6% of the mean value), and by over 0.1 eV in 3 of 11. One ordered boundary or interface at 0 K isn't a real one, which is more disordered and has many routes.", "lab_check": "This sort missed its lab check, of activation energies in metals. Differences between guests in one metal were off by 0.41 eV, or 148% of their measured size. Differences between metals' self-diffusion were off by 0.50 eV, or 54% of their measured size. Most guests' measurements are of the triple product, which includes segregation, and were compared with the route's top over the guest in the perfect crystal. The median of three of our higher-energy boundaries stood for a polycrystal. Each was taken in its easiest direction, though a real polycrystal needs the harder ones too.", "clean_boundary": {"method": "r²SCAN", "crystal": "fcc", "sigma": 5, "disorientation_deg": 36.87, "energy_J_m2": 1.634, "excess_volume_A": 0.4, "work_of_separation_J_m2": 5.07, "roomiest_hole_radius_A": 2.25, "roomiest_hole_radius_in_the_bulk_A": 1.92, "repeat_in_coincidence_cells": 1, "found_by": "A search of 5,099 trials on interatomic potentials, ranked by the learned PET-MAD, varied the grains' slide, the boundary's number of atoms and its repeat, at the crystal's composition. r²SCAN relaxed the lowest candidates, and this is the lowest of those that ended soundly, or the simplest that ties with it."}, "in_the_perfect_crystal": [{"defect": "S on a site", "searched": {"PET-MAD": {"starts": 5, "forms": 2}, "r²SCAN": {"forms": 2}}, "forms": [{"form": "A", "S": {"neighbours_A": {"Ir": [2.34, 2.34, 2.35, 2.35]}, "next_atom_beyond_those_A": 2.83, "Voronoi_volume_A3": 14.2, "from_the_nearest_Ir_site_A": 0.62, "Bader_charge_e": -0.19}, "over_the_lowest_form_eV": {"r²SCAN": 0.0}}, {"form": "B", "S": {"neighbours_A": {"Ir": [2.3, 2.31, 2.31]}, "next_atom_beyond_those_A": 2.79, "Voronoi_volume_A3": 14.3, "from_the_nearest_Ir_site_A": 0.58, "Bader_charge_e": -0.17}, "over_the_lowest_form_eV": {"r²SCAN": 0.07}}], "lowest_form_over_the_lowest_state_of_S_here_eV": {"r²SCAN": 0.0, "PBEsol": 0.0, "RPBE": 0.0}}, {"defect": "S in place of Ir, with one Ir vacancy", "searched": {"PET-MAD": {"starts": 20, "forms": 9, "paths": 128}, "r²SCAN": {"forms": 2, "paths": 5, "further_tops_looked_at": 1}}, "forms": [{"form": "A", "S": {"neighbours_A": {"Ir": [2.35, 2.35, 2.35, 2.35]}, "next_atom_beyond_those_A": 2.92, "Voronoi_volume_A3": 16.8, "from_the_nearest_Ir_site_A": 0.96, "Bader_charge_e": -0.24}, "emptiest_Ir_site_before_it_was_emptied": {"neighbours_A": {"Ir": [2.72, 2.72, 2.72, 2.72, 2.72, 2.72, 2.72, 2.72, 2.72, 2.72, 2.72, 2.72]}, "next_atom_beyond_those_A": 3.84, "Voronoi_volume_A3": 14.2}, "nearest_atom_to_that_site_now_A": 1.76, "S_to_that_A": 1.76, "over_the_lowest_form_eV": {"r²SCAN": 0.0}}, {"form": "B", "S": {"neighbours_A": {"Ir": [2.27, 2.27, 2.5, 2.5]}, "next_atom_beyond_those_A": 2.82, "Voronoi_volume_A3": 15.8, "from_the_nearest_Ir_site_A": 0.6, "Bader_charge_e": -0.19}, "emptiest_Ir_site_before_it_was_emptied": {"neighbours_A": {"Ir": [2.72, 2.72, 2.72, 2.72, 2.72, 2.72, 2.72, 2.72, 2.72, 2.72, 2.72, 2.72]}, "next_atom_beyond_those_A": 3.84, "Voronoi_volume_A3": 14.2}, "nearest_atom_to_that_site_now_A": 2.52, "S_to_that_A": 2.52, "over_the_lowest_form_eV": {"r²SCAN": 0.45}}], "lowest_form_over_the_lowest_state_of_S_here_eV": {"r²SCAN": 0.74, "PBEsol": 1.05, "RPBE": 0.8}, "main_hops": [{"hop": 1, "between_forms": ["B", "A"], "atoms_that_move_A": [["Ir", 2.68]], "Ir_at_the_top": {"neighbours_A": {"S": [2.28], "Ir": [2.53, 2.57, 2.59, 2.8, 2.84, 2.86]}, "next_atom_beyond_those_A": 3.28, "Voronoi_volume_A3": 17.6, "Bader_charge_e": 0.11}, "top_over_its_two_ends_eV": {"r²SCAN": [1.52, 1.97]}, "top_over_the_lowest_form_eV": {"r²SCAN": 1.97}}], "lowest_route_in_any_direction": {"hops_in_a_repeat": 7, "repeat_A": 2.72, "highest_hop": 1, "migration_barrier_eV": {"r²SCAN": 1.97, "PBEsol": 1.97, "RPBE": 1.83}}}, {"defect": "S as an interstitial, or on a site beside an interstitial Ir atom", "not_calculated": "The learned potential put this defect's forms, and any routes that it found, over 1 eV above another's."}], "at_the_boundary": [{"defect": "S on a site", "searched": {"PET-MAD": {"starts": 26, "forms": 13}, "r²SCAN": {"forms": 2}}, "forms": [{"form": "A", "S": {"height_A": 0.82, "neighbours_A": {"Ir": [2.21, 2.22, 2.31, 2.31]}, "next_atom_beyond_those_A": 2.83, "Voronoi_volume_A3": 15.5, "from_the_nearest_Ir_site_A": 1.06, "Bader_charge_e": -0.23}, "over_the_lowest_form_eV": {"r²SCAN": 0.0}}], "lowest_form_over_the_lowest_state_of_S_here_eV": {"r²SCAN": 0.0, "PBEsol": 0.0, "RPBE": 0.0}}, {"defect": "S in place of Ir, with one Ir vacancy", "searched": {"PET-MAD": {"starts": 224, "forms": 262, "paths": 1009}, "r²SCAN": {"forms": 37, "paths": 21, "further_tops_looked_at": 24}}, "forms": [{"form": "A", "S": {"height_A": 1.1, "neighbours_A": {"Ir": [2.25, 2.28, 2.35, 2.38]}, "next_atom_beyond_those_A": 2.99, "Voronoi_volume_A3": 16.7, "from_the_nearest_Ir_site_A": 0.94, "Bader_charge_e": -0.26}, "emptiest_Ir_site_before_it_was_emptied": {"height_A": 2.81, "neighbours_A": {"Ir": [2.62, 2.62, 2.71, 2.71, 2.71, 2.72, 2.73, 2.74, 2.74, 2.74, 2.74, 2.94]}, "next_atom_beyond_those_A": 3.82, "Voronoi_volume_A3": 14.3}, "nearest_atom_to_that_site_now_A": 2.06, "S_to_that_A": 2.06, "over_the_lowest_form_eV": {"r²SCAN": 0.0}}, {"form": "B", "S": {"height_A": 0.8, "neighbours_A": {"Ir": [2.19, 2.19, 2.3, 2.31]}, "next_atom_beyond_those_A": 2.89, "Voronoi_volume_A3": 15.5, "from_the_nearest_Ir_site_A": 1.19, "Bader_charge_e": -0.22}, "emptiest_Ir_site_before_it_was_emptied": {"height_A": 1.23, "neighbours_A": {"Ir": [2.41, 2.62, 2.62, 2.63, 2.64, 2.69, 2.69, 2.81, 2.87, 2.87]}, "next_atom_beyond_those_A": 3.68, "Voronoi_volume_A3": 15.0}, "nearest_atom_to_that_site_now_A": 2.25, "S_to_that_A": 3.75, "over_the_lowest_form_eV": {"r²SCAN": 0.52}}, {"form": "C", "S": {"height_A": 0.05, "neighbours_A": {"Ir": [2.17, 2.18, 2.2, 2.24]}, "next_atom_beyond_those_A": 3.24, "Voronoi_volume_A3": 15.6, "from_the_nearest_Ir_site_A": 1.53, "Bader_charge_e": -0.23}, "emptiest_Ir_site_before_it_was_emptied": {"height_A": 1.23, "neighbours_A": {"Ir": [2.41, 2.62, 2.62, 2.63, 2.64, 2.69, 2.69, 2.81, 2.87, 2.87]}, "next_atom_beyond_those_A": 3.68, "Voronoi_volume_A3": 15.0}, "nearest_atom_to_that_site_now_A": 2.26, "S_to_that_A": 3.38, "over_the_lowest_form_eV": {"r²SCAN": 0.8}}, {"form": "D", "S": {"height_A": 1.58, "neighbours_A": {"Ir": [2.24, 2.4, 2.4, 2.45]}, "next_atom_beyond_those_A": 3.07, "Voronoi_volume_A3": 17.7, "from_the_nearest_Ir_site_A": 0.83, "Bader_charge_e": -0.22}, "emptiest_Ir_site_before_it_was_emptied": {"height_A": 1.23, "neighbours_A": {"Ir": [2.41, 2.62, 2.62, 2.63, 2.64, 2.69, 2.69, 2.81, 2.87, 2.87]}, "next_atom_beyond_those_A": 3.68, "Voronoi_volume_A3": 15.0}, "nearest_atom_to_that_site_now_A": 2.2, "S_to_that_A": 2.2, "over_the_lowest_form_eV": {"r²SCAN": 1.13}}, {"form": "E", "S": {"height_A": 0.11, "neighbours_A": {"Ir": [2.18, 2.18, 2.22, 2.24, 2.25]}, "next_atom_beyond_those_A": 3.38, "Voronoi_volume_A3": 14.0, "from_the_nearest_Ir_site_A": 1.89, "Bader_charge_e": -0.26}, "emptiest_Ir_site_before_it_was_emptied": {"height_A": 1.17, "neighbours_A": {"Ir": [2.41, 2.62, 2.62, 2.62, 2.64, 2.69, 2.69, 2.83, 2.85, 2.85]}, "next_atom_beyond_those_A": 3.68, "Voronoi_volume_A3": 14.9}, "nearest_atom_to_that_site_now_A": 2.25, "S_to_that_A": 3.54, "over_the_lowest_form_eV": {"r²SCAN": 1.17}}], "lowest_form_over_the_lowest_state_of_S_here_eV": {"r²SCAN": 0.59, "PBEsol": 0.81, "RPBE": 0.62}, "main_hops": [{"hop": 1, "between_forms": ["one that isn't listed", "one that isn't listed"], "atoms_that_move_A": [["Ir", 1.77]], "Ir_at_the_top": {"height_A": 1.23, "neighbours_A": {"Ir": [2.53, 2.53, 2.55, 2.58, 2.68, 2.8]}, "next_atom_beyond_those_A": 3.11, "Voronoi_volume_A3": 18.6, "Bader_charge_e": 0.03}, "top_over_the_lowest_form_eV": {"r²SCAN": 1.59}}, {"hop": 2, "between_forms": ["D", "B"], "atoms_that_move_A": [["Ir", 2.41], ["S", 1.57]], "S_at_the_top": {"height_A": 1.43, "neighbours_A": {"Ir": [2.26, 2.31, 2.39, 2.41]}, "next_atom_beyond_those_A": 2.77, "Voronoi_volume_A3": 16.2, "Bader_charge_e": -0.23}, "top_over_its_two_ends_eV": {"r²SCAN": [0.57, 1.18]}, "top_over_the_lowest_form_eV": {"r²SCAN": 1.7}}, {"hop": 3, "between_forms": ["one that isn't listed", "A"], "atoms_that_move_A": [["Ir", 2.53], ["S", 1.62]], "S_at_the_top": {"height_A": 1.42, "neighbours_A": {"Ir": [2.21, 2.33, 2.37, 2.48, 2.53, 2.62]}, "next_atom_beyond_those_A": 2.97, "Voronoi_volume_A3": 14.4, "Bader_charge_e": -0.28}, "top_over_the_lowest_form_eV": {"r²SCAN": 1.96}}, {"hop": 4, "between_forms": ["C", "E"], "atoms_that_move_A": [["S", 1.65], ["Ir", 0.91]], "S_at_the_top": {"height_A": 0.02, "neighbours_A": {"Ir": [2.12, 2.14, 2.14, 2.61, 2.62, 2.65]}, "next_atom_beyond_those_A": 3.35, "Voronoi_volume_A3": 14.2, "Bader_charge_e": -0.26}, "top_over_its_two_ends_eV": {"r²SCAN": [1.17, 0.8]}, "top_over_the_lowest_form_eV": {"r²SCAN": 1.97}}], "lowest_route_along_[001]": {"hops_in_a_repeat": 10, "repeat_A": {"[001]": 3.85, "[1-20]": 0.0}, "highest_hop": 2, "migration_barrier_eV": {"r²SCAN": 1.7, "PBEsol": 1.62, "RPBE": 1.53}}, "lowest_route_along_[1-20]": {"hops_in_a_repeat": 16, "repeat_A": {"[001]": 1.92, "[1-20]": 4.3}, "highest_hop": 4, "migration_barrier_eV": {"r²SCAN": 1.97, "PBEsol": 2.0, "RPBE": 1.78}}}, {"defect": "S as an interstitial, or on a site beside an interstitial Ir atom", "searched": {"PET-MAD": {"starts": 154, "forms": 57, "paths": 672}, "r²SCAN": {"forms": 9, "paths": 8, "further_tops_looked_at": 17}}, "forms": [{"form": "A", "S": {"height_A": 0.03, "neighbours_A": {"Ir": [2.15, 2.22, 2.22, 2.3, 2.3]}, "next_atom_beyond_those_A": 3.12, "Voronoi_volume_A3": 13.3, "from_the_nearest_Ir_site_A": 1.55, "Bader_charge_e": -0.26}, "over_the_lowest_form_eV": {"r²SCAN": 0.0}}, {"form": "B", "S": {"height_A": 0.03, "neighbours_A": {"Ir": [2.21, 2.21, 2.25, 2.26, 2.28, 2.29]}, "next_atom_beyond_those_A": 3.43, "Voronoi_volume_A3": 12.0, "from_the_nearest_Ir_site_A": 1.92, "Bader_charge_e": -0.27}, "over_the_lowest_form_eV": {"r²SCAN": 0.02}}, {"form": "C", "S": {"height_A": 0.97, "neighbours_A": {"Ir": [2.23, 2.26, 2.27, 2.28, 2.44]}, "next_atom_beyond_those_A": 3.05, "Voronoi_volume_A3": 14.1, "from_the_nearest_Ir_site_A": 0.93, "Bader_charge_e": -0.28}, "Ir_atom_farthest_off_a_site": {"height_A": 0.42, "neighbours_A": {"S": [2.28], "Ir": [2.42, 2.45, 2.52, 2.67, 2.69, 2.72, 2.85, 2.91]}, "next_atom_beyond_those_A": 3.38, "Voronoi_volume_A3": 14.1, "from_the_nearest_Ir_site_A": 1.63}, "S_to_that_A": 2.28, "host_atoms_well_off_their_sites": 1, "over_the_lowest_form_eV": {"r²SCAN": 1.0}}], "lowest_form_over_the_lowest_state_of_S_here_eV": {"r²SCAN": 0.47, "PBEsol": 0.45, "RPBE": 0.45}, "main_hops": [{"hop": 1, "between_forms": ["A", "A"], "atoms_that_move_A": [["S", 2.13]], "S_at_the_top": {"height_A": 0.3, "neighbours_A": {"Ir": [2.16, 2.22, 2.25, 2.48, 2.49]}, "next_atom_beyond_those_A": 3.02, "Voronoi_volume_A3": 14.3, "Bader_charge_e": -0.27}, "top_over_its_two_ends_eV": {"r²SCAN": [1.2, 1.2]}, "top_over_the_lowest_form_eV": {"r²SCAN": 1.2}}, {"hop": 2, "between_forms": ["B", "C"], "atoms_that_move_A": [["Ir", 1.63], ["S", 1.55]], "S_at_the_top": {"height_A": 0.91, "neighbours_A": {"Ir": [2.18, 2.19, 2.23, 2.31, 2.4]}, "next_atom_beyond_those_A": 3.05, "Voronoi_volume_A3": 13.5, "Bader_charge_e": -0.29}, "top_over_its_two_ends_eV": {"r²SCAN": [1.47, 0.49]}, "top_over_the_lowest_form_eV": {"r²SCAN": 1.48}}], "lowest_route_along_[001]": {"hops_in_a_repeat": 3, "repeat_A": {"[001]": 3.84, "[1-20]": 0.0}, "highest_hop": 1, "migration_barrier_eV": {"r²SCAN": 1.2, "PBEsol": 1.19, "RPBE": 1.1}}, "lowest_route_along_[1-20]": {"hops_in_a_repeat": 4, "repeat_A": {"[001]": 1.92, "[1-20]": 4.3}, "highest_hop": 2, "migration_barrier_eV": {"r²SCAN": 1.48, "PBEsol": 1.66, "RPBE": 1.39}}}], "result": {"in the perfect crystal": {"carried_in_r²SCAN_by": "S in place of Ir, with one Ir vacancy", "activation_energy_eV": {"r²SCAN": 2.72, "PBEsol": 3.02, "RPBE": 2.62}}, "along [001]": {"carried_in_r²SCAN_by": "S as an interstitial, or on a site beside an interstitial Ir atom", "activation_energy_eV": {"r²SCAN": 1.67, "PBEsol": 1.64, "RPBE": 1.56}}, "along [1-20]": {"carried_in_r²SCAN_by": "S as an interstitial, or on a site beside an interstitial Ir atom", "activation_energy_eV": {"r²SCAN": 1.95, "PBEsol": 2.12, "RPBE": 1.84}}, "segregation_energy_eV_negative_if_bound": {"r²SCAN": -1.98, "PBEsol": -1.89, "RPBE": -1.78}, "easiest_top_over_the_lowest_state_in_the_perfect_crystal_eV": {"r²SCAN": -0.31, "PBEsol": -0.25, "RPBE": -0.22}, "easiest_direction_less_the_perfect_crystal_eV": {"r²SCAN": -1.05, "PBEsol": -1.38, "RPBE": -1.06}, "agreement": "The methods agree on the sign. In r²SCAN, PBEsol and RPBE the activation energy is lower along the boundary. They span 0.33 eV, or 24% of the largest.", "with_the_segregation_energy_counted": {"about": "That difference plus the segregation energy is the change in the activation energy of the flux of S, while it's dilute and in equilibrium with the perfect crystal. A strongly bound one soon fills its sites, and then gains less.", "easiest_direction_less_the_perfect_crystal_eV": {"r²SCAN": -3.03, "PBEsol": -3.26, "RPBE": -2.84}, "agreement": "The methods agree on the sign. In r²SCAN, PBEsol and RPBE that flux has a lower activation energy along the boundary. They span 0.42 eV, or 13% of the largest."}, "log10_rates": {"about": "The common logarithm of (kT/h) exp(−E/kT), per second, with that activation energy as E. The prefactor is assumed, and entropies and correlation are left out, so it may be off by a few powers of ten.", "at_100_C": {"easiest direction": {"r²SCAN": -9.7, "PBEsol": -9.3, "RPBE": -8.2, "spread": 1.5}, "perfect crystal": {"r²SCAN": -23.8, "PBEsol": -27.9, "RPBE": -22.5, "spread": 5.4}}, "at_400_C": {"easiest direction": {"r²SCAN": 0.6, "PBEsol": 0.9, "RPBE": 1.5, "spread": 0.9}, "perfect crystal": {"r²SCAN": -7.2, "PBEsol": -9.5, "RPBE": -6.5, "spread": 3.0}}}}, "structures": {"of": "S as an interstitial, or on a site beside an interstitial Ir atom, at the boundary, relaxed in r²SCAN", "cell_A": [[9.6125, 4.2988, 0.0], [0.0, 8.5976, 0.0], [0.0, 0.0, 26.6006]], "boundary_at_z_A": 13.3, "symbols": "Ir Ir Ir Ir Ir Ir Ir Ir Ir Ir Ir Ir Ir Ir Ir Ir Ir Ir Ir Ir Ir Ir Ir Ir Ir Ir Ir Ir Ir Ir Ir Ir Ir Ir Ir Ir Ir Ir Ir Ir Ir Ir Ir Ir Ir Ir Ir Ir Ir Ir Ir Ir Ir Ir Ir Ir Ir Ir Ir Ir Ir Ir Ir Ir Ir Ir Ir Ir Ir Ir Ir Ir Ir Ir Ir Ir Ir Ir Ir Ir Ir Ir Ir Ir Ir Ir Ir Ir Ir Ir Ir Ir Ir Ir Ir Ir Ir Ir Ir Ir Ir Ir Ir Ir Ir Ir Ir Ir Ir Ir Ir Ir Ir Ir Ir Ir Ir Ir Ir Ir Ir Ir Ir Ir Ir Ir Ir Ir Ir Ir Ir Ir Ir Ir Ir Ir Ir Ir Ir Ir Ir Ir Ir Ir Ir Ir Ir Ir Ir Ir S", "lowest_form_A": [[3.84, 0.48, 1.17], [3.84, 3.02, 1.84], [3.84, 3.0, 24.7], [3.84, 0.45, 25.37], [1.92, 2.21, 26.58], [5.77, 4.78, 1.17], [5.77, 7.32, 1.84], [5.77, 7.3, 24.7], [5.77, 4.75, 25.37], [3.84, 6.51, 26.58], [7.69, 9.08, 1.17], [7.69, 11.62, 1.84], [7.69, 11.59, 24.7], [7.69, 9.05, 25.37], [5.77, 10.81, 26.58], [9.61, 4.78, 1.17], [9.61, 7.32, 1.84], [9.61, 7.3, 24.7], [9.61, 4.75, 25.37], [7.69, 6.51, 26.58], [11.54, 9.08, 1.17], [11.54, 11.62, 1.84], [11.54, 11.59, 24.7], [11.54, 9.05, 25.37], [9.61, 10.81, 26.58], [1.92, 1.3, 2.74], [1.92, 3.86, 3.63], [3.84, 2.15, 4.44], [1.92, 0.43, 5.31], [1.93, 3.01, 6.21], [3.85, 1.31, 7.0], [3.85, 3.89, 7.88], [1.94, 2.17, 8.77], [3.84, 0.46, 9.58], [3.84, 3.02, 10.49], [1.91, 1.31, 11.37], [1.81, 3.92, 12.03], [1.81, 3.9, 14.51], [1.91, 1.29, 15.17], [3.84, 3.0, 16.05], [3.84, 0.44, 16.96], [1.94, 2.15, 17.77], [3.85, 3.87, 18.66], [3.85, 1.28, 19.54], [1.93, 2.99, 20.33], [1.92, 0.41, 21.23], [3.84, 2.13, 22.1], [1.92, 3.83, 22.91], [1.92, 1.28, 23.8], [3.84, 5.6, 2.74], [3.84, 8.15, 3.63], [5.77, 6.46, 4.44], [3.84, 4.73, 5.31], [3.84, 7.31, 6.21], [5.76, 5.6, 6.98], [5.76, 8.18, 7.89], [3.84, 6.46, 8.76], [5.76, 4.76, 9.56], [5.78, 7.29, 10.47], [3.84, 5.53, 11.34], [3.76, 8.01, 12.02], [5.79, 6.35, 13.28], [3.77, 8.0, 14.52], [3.84, 5.52, 15.2], [5.78, 7.27, 16.08], [5.77, 4.74, 16.98], [3.85, 6.44, 17.78], [5.76, 8.16, 18.65], [5.76, 5.58, 19.56], [3.85, 7.29, 20.33], [3.84, 4.71, 21.23], [5.77, 6.43, 22.1], [3.84, 8.13, 22.9], [3.84, 5.58, 23.8], [5.77, 9.9, 2.74], [5.77, 12.45, 3.63], [7.69, 10.75, 4.44], [5.77, 9.03, 5.31], [5.77, 11.62, 6.19], [7.68, 9.9, 6.99], [7.69, 12.49, 7.89], [5.76, 10.76, 8.76], [7.7, 9.05, 9.55], [7.7, 11.64, 10.44], [5.9, 9.89, 11.31], [5.81, 12.49, 12.04], [7.8, 10.74, 13.27], [5.81, 12.47, 14.49], [5.9, 9.88, 15.23], [7.7, 11.63, 16.1], [7.7, 9.03, 16.98], [5.76, 10.74, 17.78], [7.7, 12.47, 18.65], [7.68, 9.88, 19.55], [5.77, 11.59, 20.35], [5.77, 9.01, 21.23], [7.69, 10.73, 22.1], [5.77, 12.43, 22.91], [5.77, 9.87, 23.8], [7.69, 5.6, 2.74], [7.69, 8.16, 3.63], [9.61, 6.46, 4.44], [7.69, 4.73, 5.31], [7.69, 7.31, 6.21], [9.62, 5.61, 6.99], [9.61, 8.18, 7.88], [7.68, 6.46, 8.75], [9.61, 4.76, 9.57], [9.61, 7.32, 10.43], [7.71, 5.6, 11.38], [7.73, 8.12, 12.06], [9.62, 6.38, 13.27], [7.73, 8.1, 14.48], [7.71, 5.59, 15.17], [9.62, 7.3, 16.1], [9.62, 4.74, 16.96], [7.69, 6.44, 17.79], [9.62, 8.16, 18.66], [9.62, 5.59, 19.55], [7.69, 7.29, 20.33], [7.69, 4.71, 21.23], [9.61, 6.43, 22.1], [7.69, 8.13, 22.91], [7.69, 5.58, 23.8], [9.61, 9.9, 2.74], [9.61, 12.46, 3.63], [11.53, 10.75, 4.44], [9.61, 9.03, 5.31], [9.61, 11.61, 6.2], [11.53, 9.9, 6.98], [11.54, 12.48, 7.89], [9.6, 10.76, 8.74], [11.53, 9.06, 9.56], [11.51, 11.61, 10.43], [9.58, 9.92, 11.36], [9.61, 12.44, 12.06], [11.53, 10.72, 13.27], [9.62, 12.43, 14.48], [9.59, 9.9, 15.18], [11.51, 11.6, 16.11], [11.53, 9.05, 16.98], [9.6, 10.74, 17.8], [11.54, 12.47, 18.65], [11.54, 9.88, 19.56], [9.62, 11.59, 20.33], [9.61, 9.01, 21.23], [11.53, 10.73, 22.1], [9.61, 12.43, 22.91], [9.61, 9.88, 23.8], [3.69, 2.74, 13.26], [4.91, 0.96, 13.27]], "top_of_the_easiest_route_A": [[3.84, 0.48, 1.17], [3.84, 3.02, 1.84], [3.84, 3.0, 24.7], [3.84, 0.45, 25.37], [1.92, 2.21, 26.58], [5.77, 4.78, 1.17], [5.77, 7.32, 1.84], [5.77, 7.3, 24.7], [5.77, 4.75, 25.37], [3.84, 6.51, 26.58], [7.69, 9.08, 1.17], [7.69, 11.62, 1.84], [7.69, 11.59, 24.7], [7.69, 9.05, 25.37], [5.77, 10.81, 26.58], [9.61, 4.78, 1.17], [9.61, 7.32, 1.84], [9.61, 7.3, 24.7], [9.61, 4.75, 25.37], [7.69, 6.51, 26.58], [11.54, 9.08, 1.17], [11.54, 11.62, 1.84], [11.54, 11.59, 24.7], [11.54, 9.05, 25.37], [9.61, 10.81, 26.58], [1.92, 1.31, 2.74], [1.92, 3.87, 3.63], [3.84, 2.17, 4.43], [1.92, 0.45, 5.31], [1.93, 3.04, 6.2], [3.84, 1.34, 6.99], [3.84, 3.94, 7.88], [1.94, 2.22, 8.76], [3.84, 0.52, 9.6], [3.84, 3.07, 10.51], [1.84, 1.34, 11.3], [1.68, 3.92, 12.03], [1.77, 3.81, 14.52], [1.92, 1.23, 15.18], [3.84, 2.97, 16.11], [3.84, 0.39, 16.98], [1.93, 2.1, 17.79], [3.84, 3.84, 18.67], [3.84, 1.25, 19.55], [1.92, 2.96, 20.34], [1.92, 0.38, 21.23], [3.84, 2.11, 22.1], [1.92, 3.82, 22.91], [1.92, 1.27, 23.8], [3.84, 5.61, 2.74], [3.84, 8.17, 3.64], [5.77, 6.47, 4.43], [3.84, 4.75, 5.3], [3.84, 7.34, 6.21], [5.76, 5.63, 6.98], [5.76, 8.22, 7.89], [3.84, 6.5, 8.78], [5.77, 4.82, 9.56], [5.76, 7.34, 10.48], [3.84, 5.61, 11.43], [3.84, 8.22, 12.07], [5.82, 6.4, 13.29], [3.84, 7.88, 14.58], [3.84, 5.41, 15.12], [5.8, 7.22, 16.1], [5.78, 4.69, 16.98], [3.84, 6.39, 17.78], [5.77, 8.12, 18.66], [5.77, 5.55, 19.56], [3.85, 7.26, 20.33], [3.84, 4.68, 21.23], [5.77, 6.41, 22.11], [3.84, 8.12, 22.9], [3.84, 5.57, 23.8], [5.77, 9.91, 2.74], [5.77, 12.47, 3.63], [7.69, 10.77, 4.44], [5.77, 9.05, 5.31], [5.76, 11.64, 6.2], [7.68, 9.94, 6.99], [7.7, 12.52, 7.88], [5.74, 10.81, 8.76], [7.68, 9.1, 9.56], [7.71, 11.66, 10.39], [5.84, 9.94, 11.3], [6.0, 12.52, 12.03], [7.69, 10.68, 13.31], [5.92, 12.41, 14.52], [5.76, 9.83, 15.17], [7.7, 11.54, 16.11], [7.68, 8.98, 16.97], [5.76, 10.7, 17.79], [7.69, 12.42, 18.66], [7.68, 9.85, 19.55], [5.77, 11.56, 20.34], [5.77, 8.98, 21.23], [7.69, 10.71, 22.1], [5.77, 12.41, 22.91], [5.77, 9.86, 23.8], [7.69, 5.61, 2.74], [7.69, 8.17, 3.63], [9.61, 6.47, 4.44], [7.69, 4.75, 5.31], [7.69, 7.34, 6.2], [9.62, 5.64, 6.99], [9.6, 8.23, 7.88], [7.67, 6.5, 8.74], [9.62, 4.8, 9.56], [9.59, 7.36, 10.39], [7.75, 5.68, 11.36], [7.69, 8.19, 12.06], [9.62, 6.38, 13.31], [7.7, 8.08, 14.48], [7.73, 5.56, 15.19], [9.6, 7.24, 16.11], [9.62, 4.68, 16.97], [7.69, 6.39, 17.81], [9.61, 8.12, 18.66], [9.62, 5.55, 19.55], [7.69, 7.26, 20.34], [7.69, 4.68, 21.24], [9.61, 6.41, 22.1], [7.69, 8.12, 22.91], [7.69, 5.57, 23.8], [9.61, 9.91, 2.73], [9.61, 12.47, 3.63], [11.53, 10.77, 4.43], [9.61, 9.05, 5.31], [9.62, 11.64, 6.2], [11.54, 9.93, 6.98], [11.55, 12.52, 7.89], [9.63, 10.8, 8.74], [11.53, 9.11, 9.56], [11.54, 11.64, 10.48], [9.56, 9.98, 11.36], [9.61, 12.49, 12.06], [11.48, 10.69, 13.29], [9.61, 12.38, 14.48], [9.57, 9.86, 15.19], [11.51, 11.52, 16.1], [11.53, 8.99, 16.98], [9.61, 10.69, 17.81], [11.54, 12.42, 18.66], [11.53, 9.85, 19.56], [9.61, 11.56, 20.34], [9.61, 8.98, 21.24], [11.54, 10.71, 22.11], [9.61, 12.42, 22.91], [9.61, 9.87, 23.8], [3.84, 3.39, 13.12], [3.85, 1.28, 13.6]]}, "run_times": ["search for forms and paths on the learned potential PET-MAD, 32 runs (107 to 151 atoms): 2 to 3,178 s each on 8 vCPUs (AMD EPYC, Intel Xeon).", "search for forms and paths on the learned potential PET-MAD, 2 runs (149 to 151 atoms): 10,015 to 10,120 s each on 16 vCPUs (AMD EPYC).", "r²SCAN relaxations of forms, paths and saddles in the DFT code, 93 runs (149 to 151 atoms): 154 to 4,890 s each on 16 vCPUs (AMD EPYC, AMD EPYC 9755, Intel Xeon, Intel Xeon 6975P-C, Intel Xeon Platinum 8488C).", "r²SCAN single point, with a search for lower electronic states, in the DFT code, 4 runs (107 to 150 atoms): 384 to 3,689 s each on 16 vCPUs (AMD EPYC, AMD EPYC 9755, Intel Xeon).", "PBEsol stresses of the perfect crystal, for its lattice, in the DFT code (1 atoms): 5 s on 16 vCPUs (AMD EPYC).", "PBEsol single point, with a search for lower electronic states, in the DFT code, 9 runs (149 to 151 atoms): 23 to 38 s each on one H100.", "RPBE stresses of the perfect crystal, for its lattice, in the DFT code (1 atoms): 5 s on 16 vCPUs (AMD EPYC).", "RPBE single point, with a search for lower electronic states, in the DFT code, 9 runs (149 to 151 atoms): 24 to 30 s each on one H100.", "r²SCAN single point, with a search for lower electronic states, in the DFT code, 16 runs (108 to 151 atoms): 40 to 76 s each on one H100.", "r²SCAN single point, with a search for lower electronic states, in the DFT code, 2 runs (108 to 150 atoms): 49 to 64 s each on one H200.", "PBEsol single point, with a search for lower electronic states, in the DFT code (150 atoms): 23 s on one H200.", "RPBE single point, with a search for lower electronic states, in the DFT code (150 atoms): 28 s on one H200.", "r²SCAN relaxations of forms, paths and saddles in the DFT code, 10 runs (107 to 108 atoms): 375 to 4,251 s each on 8 vCPUs (AMD EPYC, Intel Xeon).", "PBEsol single point, with a search for lower electronic states, in the DFT code, 4 runs (107 to 108 atoms): 181 to 254 s each on 8 vCPUs (AMD EPYC, AMD EPYC 9755, Intel Xeon).", "RPBE single point, with a search for lower electronic states, in the DFT code, 4 runs (107 to 108 atoms): 178 to 270 s each on 8 vCPUs (AMD EPYC, AMD EPYC 9755)."]}